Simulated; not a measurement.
{"material": "I-42d CuPN₂(101) on I-42d CuAlTe₂(001)", "family": "junctions of semiconductors and insulators", "design": {"substrate": "CuAlTe2", "film": "CuPN2", "fit": 1}, "method": "One abrupt interface between two stoichiometric slabs in vacuum, at 0 K, with the film strained to the substrate. Indices are on the axes of each space group's standard setting. Each crystal was relaxed beforehand in r²SCAN+rVV10 in VASP. The learned potential PET-MAD ranked its faces and endings, and with D3 chose the arrangement, and but for magnetic metals and some other magnets set the film's thinning and inner displacements and each slab's far face, which DFT holds as they are. r²SCAN+rVV10 in our DFT code (PAW, 480 eV, dipole correction) relaxed up to 6 Å on each side of the interface, and the same atoms of each slab alone, for up to three pairs of endings. The values are those of the pair with the highest work of separation less the cost of its two cuts, which is the potential's less what the bare slabs gain in DFT. Band edges are those of the unstrained bulk crystals in HSE06, plus any spin–orbit shift from r²SCAN in VASP, lined up by the atoms' potentials in each slab's middle, and followed to the interface along any field there.", "check_against_measurements": {"summary": "The valence offsets were compared with published measurements on 103 pairs, whatever face was measured, and the conduction offsets on 40, many of them derived from measured gaps. They were 0.91 and 0.93 eV off (root mean square). Half of the valence offsets were within 0.38 eV, but 19 missed by over 1 eV, and the worst by 3.9 eV. Sorted afterwards, those with a face that is said to be made neutral by a partly filled plane, or with a warning of a field, did no better than predicting no change, and those with a gap of over 6 eV were about 1.2 eV off. The work and the dipole are unchecked. About a fifth of the library was added after this comparison: most of its magnets, ordered alloys and semimetals, every crystal of over 24 atoms, and those with Pr, Nd or a noble gas.", "properties": {"valence offset": {"bar": "missed, with a mean error in a change of 0.92 eV, against a bar of 0.35 and 1.76 for predicting no change", "least_change_taken_as_resolved": "0.95 eV"}, "conduction offset": {"bar": "missed, with a mean error in a change of 0.70 eV, against a bar of 0.35 and 1.42 for predicting no change", "least_change_taken_as_resolved": "0.95 eV"}}}, "known_limit": "Our DFT code often warns that a k-mesh, which is shifted off Γ, lacks the crystal's symmetry. For 107 bulk crystals with that warning, the HSE06 gaps were within 0.1 eV of VASP's. Its effect on the slabs is untested.", "warnings": ["Nothing tests how far the two crystals would react in time, or whether this interface could be grown. Other faces, endings or oxygen contents can give very different values."], "caution": "Some of these results are doubtful; see the notes after them.", "substrate": {"formula": "CuAlTe2", "space_group": "I-42d", "lattice_lengths_A": [6.017, 6.017, 11.96], "face": "(001)", "cells_in_the_ending": 1, "outer_planes_before_relaxing": "Te, CuAl at 1.5 Å, Te₂ at 3.0 Å (the cut goes through a plane of Te₂, and leaves it partly filled, with Te)", "on_the_relaxed_bare_face": "each element's outermost atom lies at a depth of 0.0 Å for Te, 0.9 Å for Cu and 2.3 Å for Al", "hse06_gap_eV": 2.11, "r2scan_rvv10_gap_without_spin_orbit_coupling_eV": 1.69, "spin_orbit_coupling_included": true, "bare_ionisation_energy_eV": 5.65, "bare_electron_affinity_eV": 3.54}, "film": {"formula": "CuPN2", "space_group": "I-42d", "lattice_lengths_A": [4.45, 4.45, 7.667], "face": "(101)", "cells_in_the_ending": 2, "outer_planes_before_relaxing": "Cu, N at 0.5 Å, Cu at 1.0 Å, P₂N₂ at 1.8 Å", "on_the_relaxed_bare_face": "each element's outermost atom lies at a depth of 0.0 Å for Cu, 0.2 Å for N and 1.5 Å for P", "note": "The lattice lengths are the unstrained crystal's, and the bare levels the strained film's.", "hse06_gap_eV": 3.29, "r2scan_rvv10_gap_without_spin_orbit_coupling_eV": 2.12, "spin_orbit_coupling_included": true, "bare_ionisation_energy_eV": 6.19, "bare_electron_affinity_eV": 2.91}, "fit": "4 cells of CuPN₂(101) on 2 of CuAlTe₂(001), with [10-1] along [110], in 72.4 Å² and 216 atoms; the film is strained by −4.0% and −4.4% in the plane and +3.3% along its normal", "values": {"valence_offset_eV": -0.95, "conduction_offset_eV": 0.22, "work_of_separation_J_per_m2": 1.5, "shortest_distance_across_A": 1.77, "interface_dipole_eV": -0.41, "alignment": "straddling (type I), with the lower conduction edge in CuAlTe₂ and the higher valence edge in CuAlTe₂"}, "standard_errors": {}, "definitions": {"valence_offset_eV": "The film's valence edge less the substrate's.", "conduction_offset_eV": "The film's conduction edge less the substrate's.", "work_of_separation_J_per_m2": "The energy to part the interface into two relaxed slabs, with the film still strained.", "shortest_distance_across_A": "The shortest distance between an atom of the substrate and one of the film.", "interface_dipole_eV": "How far joining raises the film's levels against the substrate's, from where a common vacuum level puts them."}, "search": ["the learned potential PET-MAD, with D3's dispersion, relaxed 64 placings, and has a work of separation of 1.56 J/m² for this one", "CuAlTe₂ ends, before relaxing and in one cell of its face, in Te, CuAl at 1.5 Å, Te₂ at 3.0 Å (the cut goes through a plane of Te₂, and leaves it partly filled, with Te)", "CuPN₂(101) is made neutral by a partly filled outer plane, and ends, before relaxing and in 2 cells of its face, in Cu, N at 0.5 Å, Cu at 1.0 Å, P₂N₂ at 1.8 Å"], "other_endings": [], "bonding": "shortest distance across 1.77 Å (N–Al, the film's atom first); contacts within 1.17 times their covalent radii and 0.7 Å of both atoms' shortest: N–Al 1.4 per nm² at 1.77 Å, N–Te 1.4 per nm² at 2.15 Å, Cu–Cu 2.8 per nm² at 2.33–2.48 Å, P–Cu 1.4 per nm² at 2.36 Å, Cu–Al 2.8 per nm² at 2.43–2.64 Å, P–Te 1.4 per nm² at 2.48 Å, Cu–Te 2.8 per nm² at 2.50–2.68 Å", "structure": {"cell_A": [[6.017, 6.017, 0.0], [-6.017, 6.017, 0.0], [0.0, 0.0, 56.0]], "symbols": "Te Cu Al Te Te Cu Al Te Te Cu Al Te Te Cu Al Te Te Cu Al Te Te Cu Al Te Te Cu Al Te Te Cu Al Te Te Cu Al Te Te Cu Al Te Te Cu Al Te Te Cu Al Te Te Cu Al Te Te Cu Al Te Cu N Cu N N P P N N P P N N Cu Cu N N Cu Cu N N P P N N P P N N Cu Cu N N Cu Cu N N P P N N P P N N Cu Cu N N Cu Cu N N P P N N P P N N Cu Cu N N Cu Cu N N P P N N P P N N Cu N Cu Cu N Cu N N P P N N P P N N Cu Cu N N Cu Cu N N P P N N P P N N Cu Cu N N Cu Cu N N P P N N P P N N Cu Cu N N Cu Cu N N P P N N P P N N Cu Cu N N Cu Cu N N P P N N P P N N Cu N Cu", "substrate_atoms": 56, "positions_from_the_learned_potential_A": [[4.41, 4.87, 7.15], [3.63, 3.64, 9.14], [5.47, 5.57, 9.24], [1.52, 4.51, 10.47], [-1.6, 7.62, 10.51], [-3.02, 6.02, 11.96], [0.03, 3.0, 12.01], [4.51, 4.57, 13.49], [-4.51, 7.47, 13.49], [0.0, 0.0, 14.99], [-3.01, 9.03, 14.99], [-1.45, 7.52, 16.48], [1.45, 4.51, 16.48], [0.0, 3.01, 17.98], [-3.01, 6.02, 17.98], [1.5, 1.56, 19.47], [-1.5, 10.48, 19.47], [3.01, 3.01, 20.97], [0.0, 0.0, 20.97], [1.56, 4.51, 22.46], [-1.56, 7.52, 22.46], [-2.95, 5.94, 24.02], [-0.05, 3.09, 23.98], [4.1, 4.17, 25.09], [1.47, 1.47, 25.39], [5.71, 5.86, 25.83], [-2.67, 8.56, 27.15], [1.86, 4.46, 28.22], [-1.6, 4.87, 7.15], [-2.39, 3.64, 9.14], [-0.54, 5.57, 9.24], [-4.5, 4.51, 10.47], [-1.6, 1.6, 10.51], [2.99, 6.02, 11.96], [0.03, 9.02, 12.01], [-1.5, 4.57, 13.49], [1.5, 7.47, 13.49], [0.0, 6.02, 14.99], [-3.01, 3.01, 14.99], [-1.45, 1.5, 16.48], [1.45, 10.53, 16.48], [0.0, 9.03, 17.98], [3.01, 6.02, 17.98], [1.5, 7.58, 19.47], [-1.5, 4.46, 19.47], [-3.01, 3.01, 20.97], [0.0, 6.02, 20.97], [-4.46, 4.51, 22.46], [4.46, 7.52, 22.46], [2.88, 6.17, 23.96], [0.1, 8.94, 23.96], [-1.3, 4.73, 25.59], [1.58, 7.56, 25.69], [-0.47, 8.24, 28.3], [-2.69, 3.18, 27.13], [0.89, 10.32, 27.52], [-1.17, 2.89, 48.85], [0.66, 2.57, 48.74], [0.62, 4.41, 48.09], [-5.27, 6.35, 47.31], [2.38, 4.9, 47.38], [0.9, 1.96, 47.29], [2.47, 6.57, 47.37], [3.94, 6.85, 46.61], [-3.59, 8.37, 46.72], [-1.71, 2.32, 46.19], [2.84, 3.87, 46.25], [-0.09, 2.44, 46.01], [-1.58, 9.94, 46.0], [0.15, 4.26, 45.21], [4.69, 5.72, 45.22], [-5.38, 5.72, 44.7], [2.14, 4.19, 44.73], [0.58, 1.67, 44.31], [2.07, 6.17, 44.32], [-3.64, 7.93, 43.38], [3.88, 6.43, 43.39], [2.49, 3.53, 43.29], [-2.02, 2.02, 43.27], [-0.53, 2.41, 42.74], [-2.03, 9.93, 42.74], [-0.14, 3.9, 42.22], [4.37, 5.41, 42.22], [1.47, 4.03, 42.11], [-0.04, 11.55, 42.11], [1.71, 5.82, 41.17], [0.2, 1.3, 41.17], [-3.82, 7.25, 40.75], [3.7, 5.74, 40.75], [2.09, 3.21, 40.33], [3.59, 7.73, 40.33], [-2.13, 9.46, 39.4], [-0.63, 1.94, 39.4], [4.02, 5.05, 39.29], [-0.5, 3.55, 39.29], [0.99, 3.93, 38.76], [-0.52, 11.45, 38.76], [1.37, 5.42, 38.24], [-0.13, 0.91, 38.24], [2.98, 5.54, 38.13], [-4.54, 7.05, 38.13], [3.22, 7.33, 37.2], [1.72, 2.82, 37.2], [-2.31, 8.76, 36.78], [-0.8, 1.24, 36.78], [3.6, 4.73, 36.36], [-0.91, 3.22, 36.36], [-0.62, 10.98, 35.43], [0.89, 3.45, 35.43], [-0.49, 0.55, 35.31], [1.02, 5.06, 35.31], [2.5, 5.44, 34.78], [-5.02, 6.95, 34.78], [2.89, 6.94, 34.26], [1.38, 2.43, 34.26], [4.5, 7.07, 34.16], [-3.02, 8.56, 34.15], [-1.3, 2.84, 33.19], [3.28, 4.33, 33.25], [-0.76, 10.32, 32.82], [0.69, 2.78, 32.83], [5.14, 6.29, 32.35], [0.62, 4.76, 32.32], [-5.05, 6.51, 31.55], [2.45, 5.01, 31.56], [1.03, 2.11, 31.35], [2.55, 6.62, 31.32], [4.04, 7.0, 30.81], [-3.48, 8.49, 30.9], [-1.56, 2.48, 30.18], [2.94, 3.95, 30.4], [0.05, 2.55, 30.17], [-1.48, 10.08, 30.2], [4.86, 5.86, 29.35], [-5.25, 5.97, 28.9], [1.22, 1.89, 28.47], [-4.18, 5.89, 48.85], [-2.35, 5.58, 48.74], [-2.39, 7.42, 48.09], [-2.26, 3.34, 47.31], [-0.63, 7.91, 47.38], [-2.11, 4.97, 47.29], [-0.54, 9.58, 47.37], [0.93, 9.86, 46.61], [-0.58, 5.37, 46.72], [-4.72, 5.33, 46.19], [-0.17, 6.88, 46.25], [-3.09, 5.45, 46.01], [1.43, 6.93, 46.0], [-2.86, 7.27, 45.21], [1.68, 8.73, 45.22], [-2.37, 2.71, 44.7], [-0.87, 7.2, 44.73], [-2.43, 4.68, 44.31], [-0.94, 9.18, 44.32], [-0.64, 4.93, 43.38], [0.87, 9.44, 43.39], [-0.52, 6.54, 43.29], [-5.03, 5.03, 43.27], [-3.54, 5.42, 42.74], [0.98, 6.92, 42.74], [-3.15, 6.91, 42.22], [1.36, 8.41, 42.22], [-1.54, 7.04, 42.11], [2.97, 8.54, 42.11], [-1.3, 8.83, 41.17], [-2.81, 4.31, 41.17], [-0.81, 4.24, 40.75], [0.69, 8.75, 40.75], [-0.92, 6.22, 40.33], [0.58, 10.73, 40.33], [0.88, 6.45, 39.4], [-3.64, 4.95, 39.4], [1.01, 8.06, 39.29], [-3.51, 6.56, 39.29], [-2.02, 6.93, 38.76], [2.49, 8.44, 38.76], [-1.63, 8.43, 38.24], [-3.14, 3.91, 38.24], [-0.02, 8.55, 38.13], [-1.53, 4.04, 38.13], [0.21, 10.34, 37.2], [-1.29, 5.83, 37.2], [0.7, 5.76, 36.78], [-3.81, 4.25, 36.78], [0.6, 7.74, 36.36], [-3.92, 6.23, 36.36], [2.39, 7.97, 35.43], [-2.12, 6.46, 35.43], [-3.49, 3.56, 35.31], [-1.99, 8.07, 35.31], [-0.51, 8.45, 34.78], [-2.01, 3.94, 34.78], [-0.11, 9.95, 34.26], [-1.62, 5.43, 34.25], [1.5, 10.06, 34.15], [-0.01, 5.55, 34.15], [-4.24, 5.83, 33.25], [0.26, 7.34, 33.24], [2.24, 7.3, 32.81], [-2.29, 5.76, 32.8], [2.19, 9.29, 32.33], [-2.33, 7.74, 32.36], [-2.05, 3.49, 31.43], [-0.52, 8.02, 31.55], [-1.92, 5.1, 31.28], [-0.43, 9.62, 31.34], [1.06, 10.03, 30.82], [-0.45, 5.51, 30.83], [-4.57, 5.53, 30.33], [-0.12, 7.01, 30.26], [-2.96, 5.64, 30.15], [1.52, 7.07, 30.19], [1.82, 8.71, 29.22], [-2.22, 2.73, 28.78], [-2.31, 6.95, 28.87]], "relaxed_positions_A": [[4.41, 4.87, 7.15], [3.63, 3.64, 9.14], [5.47, 5.57, 9.24], [1.52, 4.51, 10.47], [-1.6, 7.62, 10.51], [-3.02, 6.02, 11.96], [0.03, 3.0, 12.01], [4.51, 4.57, 13.49], [-4.51, 7.47, 13.49], [0.0, 0.0, 14.99], [-3.01, 9.03, 14.99], [-1.45, 7.52, 16.48], [1.45, 4.51, 16.48], [0.0, 3.01, 17.98], [-3.01, 6.02, 17.98], [1.5, 1.56, 19.47], [-1.5, 10.48, 19.47], [3.01, 3.01, 20.97], [0.0, 0.0, 20.97], [1.56, 4.51, 22.46], [-1.56, 7.52, 22.46], [-2.93, 5.93, 23.98], [-0.06, 3.09, 23.97], [4.16, 4.24, 25.12], [1.52, 1.5, 25.35], [5.78, 5.91, 25.89], [-2.67, 8.59, 27.12], [1.84, 4.45, 28.24], [-1.6, 4.87, 7.15], [-2.39, 3.64, 9.14], [-0.54, 5.57, 9.24], [-4.5, 4.51, 10.47], [-1.6, 1.6, 10.51], [2.99, 6.02, 11.96], [0.03, 9.02, 12.01], [-1.5, 4.57, 13.49], [1.5, 7.47, 13.49], [0.0, 6.02, 14.99], [-3.01, 3.01, 14.99], [-1.45, 1.5, 16.48], [1.45, 10.53, 16.48], [0.0, 9.03, 17.98], [3.01, 6.02, 17.98], [1.5, 7.58, 19.47], [-1.5, 4.46, 19.47], [-3.01, 3.01, 20.97], [0.0, 6.02, 20.97], [-4.46, 4.51, 22.46], [4.46, 7.52, 22.46], [2.87, 6.17, 23.93], [0.11, 8.93, 23.96], [-1.29, 4.74, 25.58], [1.6, 7.55, 25.7], [-0.47, 8.28, 28.33], [-2.65, 3.16, 27.14], [0.93, 10.34, 27.55], [-1.17, 2.89, 48.92], [0.66, 2.57, 48.8], [0.62, 4.41, 48.15], [-5.27, 6.35, 47.38], [2.37, 4.91, 47.45], [0.9, 1.96, 47.35], [2.47, 6.57, 47.43], [3.93, 6.85, 46.67], [-3.59, 8.38, 46.78], [-1.71, 2.33, 46.26], [2.84, 3.88, 46.31], [-0.09, 2.45, 46.07], [-1.58, 9.94, 46.06], [0.15, 4.27, 45.27], [4.68, 5.72, 45.28], [-5.38, 5.73, 44.76], [2.14, 4.19, 44.8], [0.58, 1.68, 44.37], [2.07, 6.17, 44.38], [-3.65, 7.94, 43.45], [3.87, 6.43, 43.45], [2.49, 3.54, 43.35], [-2.02, 2.03, 43.34], [-0.53, 2.41, 42.8], [-2.04, 9.94, 42.8], [-0.15, 3.91, 42.28], [4.37, 5.41, 42.28], [1.46, 4.03, 42.17], [-0.04, 11.55, 42.17], [1.7, 5.82, 41.24], [0.2, 1.31, 41.24], [-3.83, 7.25, 40.82], [3.7, 5.75, 40.82], [2.09, 3.22, 40.4], [3.59, 7.73, 40.4], [-2.14, 9.46, 39.46], [-0.63, 1.94, 39.46], [4.01, 5.05, 39.35], [-0.5, 3.55, 39.35], [0.98, 3.93, 38.82], [-0.52, 11.45, 38.82], [1.37, 5.42, 38.3], [-0.13, 0.91, 38.3], [2.98, 5.55, 38.2], [-4.54, 7.05, 38.2], [3.22, 7.34, 37.26], [1.72, 2.82, 37.26], [-2.31, 8.77, 36.84], [-0.81, 1.25, 36.84], [3.6, 4.73, 36.42], [-0.91, 3.23, 36.42], [-0.62, 10.98, 35.49], [0.88, 3.46, 35.49], [-0.49, 0.55, 35.38], [1.02, 5.07, 35.38], [2.5, 5.45, 34.84], [-5.02, 6.95, 34.84], [2.89, 6.94, 34.32], [1.38, 2.43, 34.32], [4.5, 7.06, 34.21], [-3.03, 8.56, 34.21], [-1.31, 2.84, 33.22], [3.25, 4.34, 33.28], [-0.77, 10.3, 32.86], [0.7, 2.78, 32.88], [5.12, 6.3, 32.4], [0.63, 4.78, 32.39], [-5.05, 6.52, 31.59], [2.46, 5.02, 31.57], [1.03, 2.12, 31.39], [2.55, 6.63, 31.35], [4.03, 7.01, 30.82], [-3.48, 8.49, 30.94], [-1.55, 2.5, 30.22], [2.93, 3.95, 30.41], [0.06, 2.56, 30.21], [-1.49, 10.07, 30.21], [4.9, 5.86, 29.4], [-5.24, 5.96, 28.93], [1.21, 1.86, 28.5], [-4.18, 5.9, 48.92], [-2.35, 5.58, 48.8], [-2.39, 7.42, 48.15], [-2.26, 3.35, 47.38], [-0.64, 7.91, 47.45], [-2.11, 4.97, 47.35], [-0.54, 9.58, 47.43], [0.92, 9.86, 46.67], [-0.58, 5.37, 46.78], [-4.72, 5.33, 46.26], [-0.17, 6.88, 46.31], [-3.1, 5.46, 46.07], [1.43, 6.94, 46.06], [-2.86, 7.27, 45.27], [1.67, 8.73, 45.28], [-2.37, 2.72, 44.76], [-0.87, 7.2, 44.8], [-2.43, 4.68, 44.37], [-0.94, 9.18, 44.38], [-0.64, 4.93, 43.45], [0.87, 9.44, 43.45], [-0.52, 6.55, 43.35], [-5.03, 5.04, 43.34], [-3.54, 5.42, 42.8], [0.97, 6.93, 42.8], [-3.15, 6.91, 42.28], [1.36, 8.42, 42.28], [-1.54, 7.04, 42.17], [2.97, 8.54, 42.17], [-1.31, 8.83, 41.24], [-2.81, 4.32, 41.24], [-0.82, 4.24, 40.82], [0.69, 8.76, 40.82], [-0.92, 6.22, 40.4], [0.58, 10.74, 40.4], [0.87, 6.45, 39.46], [-3.64, 4.95, 39.46], [1.0, 8.06, 39.35], [-3.51, 6.56, 39.35], [-2.02, 6.94, 38.82], [2.49, 8.44, 38.82], [-1.64, 8.43, 38.3], [-3.14, 3.92, 38.3], [-0.03, 8.56, 38.2], [-1.53, 4.04, 38.2], [0.21, 10.35, 37.26], [-1.29, 5.83, 37.26], [0.7, 5.76, 36.84], [-3.81, 4.25, 36.84], [0.59, 7.74, 36.42], [-3.92, 6.24, 36.42], [2.39, 7.97, 35.49], [-2.12, 6.47, 35.49], [-3.5, 3.56, 35.38], [-1.99, 8.08, 35.38], [-0.51, 8.45, 34.84], [-2.01, 3.94, 34.84], [-0.12, 9.95, 34.32], [-1.63, 5.43, 34.31], [1.49, 10.06, 34.21], [-0.01, 5.55, 34.21], [-4.25, 5.84, 33.29], [0.23, 7.34, 33.27], [2.23, 7.29, 32.85], [-2.28, 5.75, 32.84], [2.19, 9.29, 32.4], [-2.32, 7.77, 32.43], [-2.04, 3.49, 31.47], [-0.51, 8.03, 31.57], [-1.92, 5.11, 31.33], [-0.44, 9.63, 31.38], [1.05, 10.04, 30.87], [-0.45, 5.52, 30.86], [-4.56, 5.53, 30.38], [-0.12, 7.01, 30.29], [-2.96, 5.64, 30.2], [1.51, 7.06, 30.21], [1.81, 8.7, 29.22], [-2.2, 2.76, 28.81], [-2.32, 7.0, 28.93]], "largest_force_eV_per_A": 0.022}, "notes_on_the_results": {"warnings": ["CuAlTe₂'s bare levels, and so the dipole, are those of its partly filled plane, and may be far from a real surface's. So may the line-up, where the crystals hardly bond.", "In the slab of CuPN₂, the elements' potentials have shifted from the bulk's by amounts that differ by 0.39 eV, and their mean places its edges.", "Alone, the slab of CuPN₂ has states deep in its gap, as a face that isn't fully reconstructed does. Its bare levels, the dipole and the work may therefore be far from a real surface's, and so may the line-up where the crystals hardly bond.", "The joined cell has next to no gap in r²SCAN, so the offsets depend on how the states there are filled.", "The joined cell has rearranged, moving an atom of Cu in CuAlTe₂ by 2.7 Å and an atom of Cu in CuPN₂ by 2.3 Å, and another search could end elsewhere.", "The crystals have begun to react or mix, and the values include that. These atoms have lost at least half of their shortest bonds to their own crystal, and are bonded to the other: 1 Te of CuAlTe₂ (from Cu to P), 1 Cu of CuAlTe₂ (from Te to Cu) and 1 Cu of CuPN₂ (from N to Cu).", "Alone, the slab of CuAlTe₂ has rearranged, moving an atom of Cu by 3.8 Å. Its bare levels are that slab's, and the work is measured against it."]}, "run_times": ["structure search with the learned potential PET-MAD and D3 (216 atoms): 714 s on 16 vCPUs (AMD EPYC).", "r²SCAN+rVV10 potentials and edges of a bulk crystal in our DFT code, 2 runs (8 atoms): 6 to 8 s each on 16 vCPUs (AMD EPYC).", "HSE06 band edges of a bulk crystal in our DFT code, 2 runs (8 atoms): 8 to 17 s each on 16 vCPUs (AMD EPYC).", "r²SCAN+rVV10 relaxation of a slab in our DFT code, 3 runs (56 to 216 atoms): 46 to 478 s each on 16 vCPUs (AMD EPYC, Intel Xeon).", "r²SCAN+rVV10 single point of a slab in our DFT code (216 atoms): 466 s on 60 vCPUs (AMD EPYC).", "r²SCAN+rVV10 single point of a slab in our DFT code, 2 runs (56 to 160 atoms): 68 to 249 s each on 16 vCPUs (AMD EPYC)."]}